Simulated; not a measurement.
{"formula": "CoSbTe3", "space_group": "Pnma", "property": "orbital make-up of the electronic states", "method": {"name": "r²SCAN+rVV10, with Löwdin's projections of the states", "program": "our DFT code", "known_error": "In our tests on 61 crystals, our DFT code and VASP agreed within 0.05 eV on a centre and 1 point on a share nine times in ten, but another choice of orbitals often changes a share by 10 to 60% of itself, and typically moves a centre by 0.1 eV, or by 0.3 for an early metal's d and 0.7 for a metal's p."}, "notes": ["Our DFT code projects the states on free atoms' orbitals, made orthogonal by Löwdin's method, and our own script averages over energy, so counts and shares are approximate.", "A shell's centre is the mean energy of the middle 80% of its filled states, over all its element's atoms, and its marks are the means around their 10% and 90% points. Its count includes its share of the bonds, so a formally empty shell has one too.", "Energies are from the Fermi level, and states are counted down to −12 eV, or −17 for Sb 5s, Sb 5p, Te 5s and Te 5p. A shell may have gaps between its marks, so its centre is a mean and needn't be a level. Weight in a distant band can pull a mark far out, and the centre too.", "Densities of states are of both spins, and are converged to about 5%, except beside narrow peaks and in dips. Those at the Fermi level are averaged over about 0.1 eV, so beside a steep edge they take in its tail.", "The rest of the states lies in shells that aren't named, such as most elements' outer s, or in no orbital, as between the atoms. Most metals' empty p shells aren't projected on, so their neighbours' counts and shares take in part of that weight.", "These states are calculated without spin–orbit coupling, which would split Sb 5p and Te 5p."], "caution": "The crystal's structure or ground state is in some doubt; see the notes after the results.", "values": {"filled_shells": {"Co 3d": {"electrons_per_atom": 8.0, "centre_eV": -1.88, "lower_mark_eV": -3.6, "upper_mark_eV": -1.0}, "Sb 5s": {"electrons_per_atom": 1.9, "centre_eV": -9.37, "lower_mark_eV": -13.1, "upper_mark_eV": -3.4}, "Sb 5p": {"electrons_per_atom": 2.9, "centre_eV": null, "lower_mark_eV": null, "upper_mark_eV": -1.3}, "Te 5s": {"electrons_per_atom": 1.9, "centre_eV": -11.73, "lower_mark_eV": -13.4, "upper_mark_eV": -7.4}, "Te 5p": {"electrons_per_atom": 4.2, "centre_eV": -3.46, "lower_mark_eV": -6.3, "upper_mark_eV": -1.0}}, "states_at_the_fermi_level_per_eV_per_atom": 0.033, "mean_states_per_eV_per_atom_in_ranges_from_the_fermi_level": {"−1.5 to 0 eV": 0.75, "−0.3 to 0 eV": 0.056, "0 to 0.3 eV": 0.29, "0 to 1.5 eV": 0.56}, "shares_at_the_fermi_level_percent": {"Co 3d": 39, "Te 5p": 31, "Sb 5p": 21, "Te 5s": 5, "Sb 5s": 1, "the rest": 4}, "states_at_the_fermi_level_per_eV_per_atom_of_its_element": {"Co 3d": 0.064, "Sb 5s": 0.001, "Sb 5p": 0.034, "Te 5s": 0.003, "Te 5p": 0.017}}, "structure": {"cell": {"a": 9.51, "b": 3.958, "c": 13.944}, "sites": [["Co", "4c", 0.1623, 0.25, 0.0448], ["Sb", "4c", 0.0084, 0.25, 0.6633], ["Te", "4c", 0.1808, 0.25, 0.4869], ["Te", "4c", 0.2842, 0.25, 0.2088], ["Te", "4c", 0.4956, 0.25, 0.5978]], "relaxed_in": "r²SCAN+rVV10", "starting_structure": "a guess, made by putting other elements into a known structure and scaling its cell"}, "ground_state": {"method": "r²SCAN+rVV10", "program": "our DFT code", "energy_above_hull_meV_per_atom": 67, "magnetic_order": "none"}, "notes_on_the_results": {"notes": ["Part of Sb 5p lies far down, among the s bands, which pull its lower mark down to −9.6 eV, and can pull its centre too, which comes out at −4.04 eV, so neither is given as a value.", "Within 1.5 eV of the Fermi level the density of states, per eV and atom and averaged over about 0.1 eV, is highest (2.28) at the lower end of that range. Within 1.5 eV of the Fermi level it is lowest (0.025) at −0.05 eV.", "The remaining notes are on the crystal's structure and ground state.", "The ground state's bands, in r²SCAN+rVV10, touch or overlap only slightly, and that functional can close a real gap.", "Spin–orbit coupling takes the ground state's density of states at the Fermi level from 0.03 to 0.07 per eV per atom."]}, "run_times": {"this_property": ["Our DFT code, r²SCAN+rVV10 single point with density of states (20 atoms, 108 k-points, 595-point k-mesh for the density of states): 90 s on 16 vCPUs (AMD EPYC)."]}}